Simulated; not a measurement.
{"property": "structure and energy of a dislocation's core", "host": "BN", "host_structure": "zinc-blende", "dislocation": "30° Shockley partial", "burgers_vector": "1/6⟨112⟩, 1.47 Å long", "line": "⟨110⟩", "glide_plane": "{111}", "form": "shuffle set, without the glide set's core column", "series": "The 30° Shockley partial by host and by form, and the dislocations of c-BN.", "cell": "A periodic cell of 284 atoms, 5.1 Å long along the line, has two straight dislocations of opposite sign, joined by a ribbon of intrinsic stacking fault. Each lies 12 Å from the nearest other, and the cell was strained to cancel its mean stress, except along the line. The two cores are chemically unlike, and can carry opposite charges, which shifts each one's electrostatic potential.", "method": "Plane-wave PAW DFT, at 0 K, with no vibrations or spin–orbit coupling. Every run has a cutoff of 330 eV (the middle of its fade, and below the program's default for many elements) and Gaussian smearing of 0.01 eV. r²SCAN relaxed the structures, at its own lattice. The values in HSE06 and a dielectric-dependent r²SCAN hybrid (22.4% exact exchange, which is 1/ε∞ in r²SCAN) are single points on those. Each supercell's energy follows the DFT code's search for lower electronic states, magnetic ones included. Forces are under 0.005 eV/Å on a 1×1×2 k-mesh that is shifted by a quarter step. The final energies and bands are on Γ-centred meshes, of 1×1×6 in r²SCAN, and 1×1×4 in HSE06 and the dielectric-dependent r²SCAN hybrid.", "search": "Classical potentials, fitted to other crystals of this sort or to this one, relaxed 693 starts from elasticity, some after heating. DFT relaxed 3 of their low or well-known forms. The learned potential PET-MAD then relaxed 320 random leaps from the lowest, and DFT relaxed 1 of its other forms. Only neutral, stoichiometric cells of this period were tried.", "definition": "Energies are for each Å of one dislocation, as the mean of the two. The excess is over the same atoms in the perfect crystal, and depends on this cell. The core's energy is that less the array's anisotropic elastic energy and the fault's, such that a lone dipole of width d along x has 2 E_core + 2 K ln(d/b) + γd. So it depends on the choice of b as the core's radius. The excess volume is the cell's over the crystal's for the same atoms, at the crystal's length along the line. Forms are compared by the core's energy, with r²SCAN's elastic and fault energies in every method.", "known_errors": "This kind of calculation missed its check against measurements. Only 4 of 11 HSE06 level depths were within a factor of 1.5 (median error 61%), and those of partials in CdTe, ZnSe and GaN, which charge each other in these cells, were 680–850% too deep. r²SCAN matched 9 of 11 imaged forms, no better than guessing, missing AlN's edge and GaN's mixed core. Two spacings in CdTe were 1% and 11% too wide. Energies and bond lengths are unchecked. For the lowest forms of 12 partials and Lomer dislocations, a cell with 1.8 times the atoms changed the core's energy by 0.005 eV/Å (2%) on average, and the array's HSE06 gap by 0.05 eV (5%). Split and metallic cores can change several times as much. In 19 random cases, twice as many leaps from another seed found a lower form twice, by up to 0.015 eV/Å (4%), and once missed the first search's, by 0.07 eV/Å (12%). In 58 tests of r²SCAN, PBEsol and RPBE on small cells, these settings gave forces within 0.5% of those at 600 eV with the default cores.", "excess_energy_eV_per_ang": {"r²SCAN": 2.429, "HSE06": 2.531, "dielectric-dependent r²SCAN hybrid": 2.571}, "in_r²SCAN": {"core_energy_eV_per_ang": 1.584, "elastic_energy_eV_per_ang": 0.751, "prefactor_K_eV_per_ang": 0.439, "fault_energy_mJ_per_m2": 207, "excess_volume_ang3_per_ang": 2.4, "crystal": {"lattice_ang": {"a": 3.61}, "stiffness_GPa": {"C11": 824, "C12": 175, "C44": 468}}}, "forms": {"energy_over_r²SCAN's_lowest_form_eV_per_ang": {"B core: another bonding, which relaxed from the start 'glide set, unreconstructed'; N core: glide set, unreconstructed": {"r²SCAN": 0.0, "HSE06": 0.0, "dielectric-dependent r²SCAN hybrid": 0.0}, "shuffle set, without the glide set's core column": {"r²SCAN": 0.946, "HSE06": 0.981, "dielectric-dependent r²SCAN hybrid": 0.987}}, "agreement": "No method puts another form more than 0.005 eV/Å below r²SCAN's lowest.", "starts_that_gave_no_form_of_their_own": {"glide set, with its core atoms paired along the line": "It became like the form: B core: another bonding, which relaxed from the start 'glide set, unreconstructed'; N core: glide set, unreconstructed."}}, "Kohn_Sham_levels": {"about": "In eV above the perfect crystal's valence edge, as the potential at the atoms farthest from the cores places it, and at the mesh's k-points. Each lowest_empty_level includes any fall that r²SCAN finds on a mesh with 3×3 points across the line, which catches valleys away from Γ. They include the shifts from the array's strain and its fault. Where has_gap is false, bands overlap or are partly filled. bands has up to four filled and four empty ones that reach into the gap (in a magnetic cell each is one spin's), each as its lowest and highest level, its filling, and at its end nearest mid-gap its shares within 2.3 bonds of the N core and the B core (where an even spread gives 0.11).", "r²SCAN": {"crystal's_gap": 5.0, "highest_filled_level": 0.31, "lowest_empty_level": 1.8, "has_gap": true, "sum_of_the_moments'_sizes_muB": 3.06}, "HSE06": {"crystal's_gap": 5.79, "highest_filled_level": 0.44, "lowest_empty_level": 2.65, "has_gap": true, "sum_of_the_moments'_sizes_muB": 3.16, "bands": [[0.18, 0.22, 1.0, 0.35, 0.17], [0.18, 0.22, 1.0, 0.35, 0.17], [0.4, 0.44, 1.0, 0.7, 0.03], [0.4, 0.44, 1.0, 0.7, 0.03], [2.65, 2.68, 0.0, 0.85, 0.0], [2.65, 2.68, 0.0, 0.85, 0.0], [2.98, 3.01, 0.0, 0.84, 0.0], [2.98, 3.01, 0.0, 0.84, 0.0]]}, "dielectric-dependent r²SCAN hybrid": {"crystal's_gap": 6.68, "highest_filled_level": 0.55, "lowest_empty_level": 3.53, "has_gap": true, "sum_of_the_moments'_sizes_muB": 3.28}}, "structure_in_r²SCAN": {"about": "z is along the line, and y normal to {111}. The atoms nearest to a core are given as element, x, y and z in Å from its middle, and Löwdin charge in e (less the cell's mean). Atoms count as bonded within 1.2 times the crystal's bond, and like ones that share no unlike neighbour within 1.22 times their covalent radii's sum and 1.4 bonds (1.5 if both lack a neighbour). A core is named after the element of most of its oddly bonded atoms.", "cell_ang": [[13.68, -12.51, 0.69], [12.86, 12.51, -0.7], [0.0, 0.0, 5.11]], "N core": {"period_ang": 2.55, "in_5.11_ang_of_line": {"rings_of_3_4_5_or_7_atoms": {}, "atoms_without_their_four_usual_neighbours": {"N bonded to 3 B": 6}}, "shortest_and_longest_bonds_ang": {"B–N": [1.48, 1.65]}, "least_and_greatest_bond_angle_deg": [101, 119], "least_and_greatest_Voronoi_volume_percent_over_the_crystal's": [-4.2, 35.4], "atoms": ["N -1.27 -0.61 1.32 -0.30", "N -1.27 -0.61 3.87 -0.30", "N 0.09 1.61 3.53 -0.31", "N 0.09 1.61 0.98 -0.31", "N 1.48 -0.63 3.17 -0.31", "N 1.48 -0.63 0.62 -0.31", "B -1.92 -0.07 0.01 0.37", "B -1.92 -0.07 2.56 0.37", "B -0.62 1.98 2.28 0.36", "B -0.62 1.98 4.84 0.36", "B 2.11 -0.08 4.49 0.38", "B 2.11 -0.08 1.93 0.38", "B -1.02 -2.11 1.46 0.38", "B -1.02 -2.11 4.02 0.38", "B 1.28 -2.15 0.47 0.38", "B 1.28 -2.15 3.02 0.38", "B 1.53 2.00 0.86 0.38", "B 1.53 2.00 3.41 0.38", "N -2.06 1.48 2.41 -0.38", "N -2.06 1.48 4.97 -0.38", "N -0.25 -2.65 0.27 -0.38", "N -0.25 -2.65 2.82 -0.38", "N 2.25 1.48 2.08 -0.38", "N 2.25 1.48 4.64 -0.38"]}, "B core": {"period_ang": 2.55, "in_5.11_ang_of_line": {"rings_of_3_4_5_or_7_atoms": {}, "atoms_without_their_four_usual_neighbours": {"B bonded to 3 N": 6}}, "shortest_and_longest_bonds_ang": {"B–N": [1.5, 1.67]}, "least_and_greatest_bond_angle_deg": [102, 118], "least_and_greatest_Voronoi_volume_percent_over_the_crystal's": [-4.3, 29.9], "atoms": ["B 1.15 0.57 0.03 0.28", "B 1.15 0.57 2.58 0.28", "B -0.11 -1.43 2.88 0.26", "B -0.11 -1.43 0.33 0.26", "B -1.35 0.59 0.59 0.29", "B -1.35 0.59 3.14 0.29", "N 1.91 0.10 3.88 -0.36", "N 1.91 0.10 1.32 -0.36", "N 0.60 -1.93 4.12 -0.36", "N 0.60 -1.93 1.57 -0.36", "N -2.11 0.10 1.83 -0.37", "N -2.11 0.10 4.39 -0.37", "N 1.02 2.12 2.37 -0.37", "N 1.02 2.12 4.92 -0.37", "N -1.24 2.15 3.34 -0.38", "N -1.24 2.15 0.79 -0.38", "N -1.53 -1.97 0.42 -0.36", "N -1.53 -1.97 2.97 -0.36", "B 2.04 -1.45 3.99 0.38", "B 2.04 -1.45 1.44 0.38", "B -2.24 -1.46 1.74 0.38", "B -2.24 -1.46 4.30 0.38", "B 0.26 2.67 0.99 0.39", "B 0.26 2.67 3.54 0.39"]}}, "run_times": ["r²SCAN relaxations of a clean dipole's atoms and cell, in the DFT code, 3 runs (284 to 288 atoms): 293 to 1,003 s each on 8 vCPUs (AMD EPYC).", "r²SCAN band edges of a clean dipole, in the DFT code, 2 runs (284 atoms): 30 to 40 s each on 16 vCPUs (AMD EPYC).", "r²SCAN band edges of a clean dipole, in the DFT code (284 atoms): 22 s on one H200.", "r²SCAN single point of a clean dipole, with a search for lower electronic states, in the DFT code (284 atoms): 368 s on 8 vCPUs (AMD EPYC).", "HSE06 single point of a clean dipole, with a search for lower electronic states, in the DFT code (284 atoms): 24 s on one H100.", "dielectric-dependent r²SCAN hybrid single point of a clean dipole, with a search for lower electronic states, in the DFT code (284 atoms): 46 s on one H200.", "r²SCAN relaxations of the stacking fault alone, in the DFT code (12 atoms): 14 s on 8 vCPUs (AMD EPYC).", "a search for other forms of the cores, with the learned potential PET-MAD, 2 runs (284 to 288 atoms): 651 to 808 s each on 16 vCPUs (Intel Xeon).", "r²SCAN single point of the perfect supercell, with a search for lower electronic states, in the DFT code (288 atoms): 103 s on 8 vCPUs (AMD EPYC).", "HSE06 single point of the perfect supercell, with a search for lower electronic states, in the DFT code (288 atoms): 18 s on one H200.", "dielectric-dependent r²SCAN hybrid single point of the perfect supercell, with a search for lower electronic states, in the DFT code (288 atoms): 24 s on one H200."]}